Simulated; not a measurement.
{"property": "energy of slip along a plane", "host": "Zr", "host_structure": "hcp", "slip": "slip by 1/3[2 -1 -1 0] on (0 0 0 1)", "series": ["The slip by 1/3[2 -1 -1 0] on (0 0 0 1) in hcp crystals", "Slip in hcp Zr"], "definition": "It's the generalised stacking-fault energy: the excess over the perfect crystal, for each unit of area, as the crystal above a plane slips on that below. Its highest value is the unstable fault energy, and isn't a dislocation's Peierls barrier. On the straight path the atoms and the cell relax only along the normal. Its second half mirrors its first. On the free path they also relax sideways, at right angles to the vector. No atom relaxes along the vector, and the plane keeps its smallest cell, so a lower route may exist.", "method": "r²SCAN, with plane waves and PAW, in a leaning periodic cell of 8 atoms with no vacuum, and one slip plane in its 21 Å. The learned potential PET-MAD mapped 121 shifts, up to 1.1 Å to either side of the straight path. Its lowest route gave the free path's starts. The plane waves faded out smoothly about a cutoff of 300 eV, with Gaussian smearing of 0.2 eV, and energies are taken to zero width. It was relaxed on 14×14×3 (generalised) k-points, and its energy is on 27×27×4 (generalised). The DFT code's search for lower electronic states ran on each final structure, and included magnetic ones. PBEsol, RPBE and LDA repeated the highest points as single points on r²SCAN's structures, at 300, 300 and 300 eV. The structures were scaled by 0.986 for PBEsol, 1.007 for RPBE and 0.976 for LDA, which brings the pure host to that functional's own volume. There is no spin–orbit coupling, and no vibration or temperature. Neighbours are listed out to 3.89 Å, or to 1.22 times the nearest one's distance if that is more.", "known_errors": "The energy of slip hasn't been checked against measurements. Cells half as long again moved six curves' tops by 0.3% on average. A search on a wider grid, with about four times the points, found no lower unbroken path for any of 20 curves drawn at random.", "doubts": ["Some of these results are doubtful; see the notes after them."], "geometry_r2SCAN": {"vector_in_the_printed_cells_ang": [-1.622, 2.81, 0.0], "its_length_ang": 3.245, "gap_between_the_atomic_planes_ang": 2.578}, "straight_path": {"highest_energy_mJ_per_m2": {"r2SCAN": 483, "PBEsol": 449, "RPBE": 453, "LDA": 426}, "agreement": "The methods agree on the sign. They span 57, or 13% of their mean size.", "its_share_of_the_vector": 0.5, "steepest_slope_r2SCAN_GPa": 5.34, "curve_r2SCAN": {"share_of_the_vector": [0.083, 0.167, 0.25, 0.333, 0.417, 0.5], "energy_mJ_per_m2": [40.8, 153, 291, 402, 464, 483], "restoring_stress_GPa": [2.82, 4.72, 4.66, 3.23, 1.57, 0.0], "expansion_along_the_normal_ang": [0.0, 0.01, 0.04, 0.07, 0.09, 0.1], "shortest_distance_across_the_plane_ang": ["Zr–Zr 3.07", "Zr–Zr 2.99", "Zr–Zr 2.96", "Zr–Zr 2.94", "Zr–Zr 2.94", "Zr–Zr 2.95"]}, "at_the_highest_point_r2SCAN": {"on_the_coarser_mesh_mJ_per_m2": 485, "nearest_inequivalent_atoms": [{"element": "Zr", "height_ang": -3.9, "neighbours_ang": "3 Zr at 3.127, 3 Zr at 3.200, 6 Zr at 3.245"}, {"element": "Zr", "height_ang": -1.4, "neighbours_ang": "1 Zr at 2.947, 3 Zr at 3.127, 6 Zr at 3.245, 2 Zr at 3.734"}], "cell_ang": [[3.245, 0.0, 0.0], [1.622, 2.81, 0.0], [-0.811, 1.405, 20.726]], "atoms_ang": ["Zr 1.622 0.937 1.328", "Zr 3.245 1.873 3.916", "Zr 1.622 0.937 6.510", "Zr 3.245 1.873 9.014", "Zr 0.811 2.342 11.807", "Zr 2.434 3.278 14.311", "Zr 0.811 2.342 16.905", "Zr 2.434 3.278 19.493"]}}, "free_path": {"highest_energy_mJ_per_m2": {"r2SCAN": 356, "PBEsol": 249, "RPBE": 288, "LDA": 211}, "agreement": "The methods agree on the sign. They span 145, or 53% of their mean size.", "its_share_of_the_vector": 0.67, "curve_r2SCAN": {"share_of_the_vector": [0.083, 0.167, 0.25, 0.333, 0.417, 0.5, 0.583, 0.667, 0.75, 0.833, 0.917], "energy_mJ_per_m2": [40.4, 146, 266, 355, 311, 286, 311, 356, 266, 146, 40.4], "restoring_stress_GPa": [2.76, 4.16, 3.66, 0.8, -1.74, 0.0, 1.73, -0.48, -3.66, -4.16, -2.76], "expansion_along_the_normal_ang": [0.0, 0.01, 0.03, 0.04, 0.04, 0.04, 0.04, 0.04, 0.03, 0.01, 0.0], "move_to_the_side_ang": [-0.03, -0.15, -0.33, -0.6, -0.91, -0.94, -0.91, -0.63, -0.33, -0.15, -0.03], "shortest_distance_across_the_plane_ang": ["Zr–Zr 3.07", "Zr–Zr 3.03", "Zr–Zr 3.03", "Zr–Zr 3.08", "Zr–Zr 3.09", "Zr–Zr 3.19", "Zr–Zr 3.09", "Zr–Zr 3.10", "Zr–Zr 3.03", "Zr–Zr 3.03", "Zr–Zr 3.07"]}, "at_the_highest_point_r2SCAN": {"on_the_coarser_mesh_mJ_per_m2": 358, "nearest_inequivalent_atoms": [{"element": "Zr", "height_ang": -3.88, "neighbours_ang": "2 Zr at 3.169, 1 Zr at 3.179, 3 Zr at 3.189, 6 Zr at 3.245"}, {"element": "Zr", "height_ang": -1.32, "neighbours_ang": "1 Zr at 3.100, 1 Zr at 3.133, 2 Zr at 3.169, 1 Zr at 3.179, 6 Zr at 3.245, 1 Zr at 3.650"}], "cell_ang": [[3.245, 0.0, 0.0], [1.622, 2.81, 0.0], [1.089, -0.62, 20.658]], "atoms_ang": ["Zr 1.597 0.922 1.261", "Zr 3.224 1.861 3.842", "Zr 1.606 0.927 6.423", "Zr 3.238 1.869 8.983", "Zr 2.665 0.290 11.627", "Zr 4.309 1.239 14.185", "Zr 2.684 0.301 16.766", "Zr 4.311 1.240 19.348"]}}, "perfect_crystal_r2SCAN": {"space_group": "P6_3/mmc (194)", "unstrained_cell_to_which_the_indices_refer": {"a_ang": 3.245, "b_ang": 3.245, "c_ang": 5.155, "alpha": 90.0, "beta": 90.0, "gamma": 120.0}, "bulk_modulus_at_fixed_shape_and_sites_GPa": 95, "atoms": [{"element": "Zr", "neighbours_ang": "6 Zr at 3.186, 6 Zr at 3.245"}]}, "notes_on_the_results": {"doubts": ["The free path has a cusp or a jump between two of its points, so its true top may lie between them."]}, "run_times": ["r²SCAN relaxation of the perfect crystal, in the DFT code (2 atoms): 15 s on 8 vCPUs (AMD EPYC).", "a search of paths of slip on the learned potential PET-MAD (6 atoms): 32 s on 16 vCPUs (AMD EPYC).", "r²SCAN single points of the perfect crystal, in the DFT code (8 atoms): 96 s on 8 vCPUs (AMD EPYC).", "r²SCAN relaxations and single points along a slip, in the DFT code, 3 runs (8 atoms): 300 to 2,584 s each on 16 vCPUs (AMD EPYC, AMD EPYC 9755).", "PBEsol search for the perfect crystal's volume, in the DFT code (2 atoms): 27 s on 8 vCPUs (Intel Xeon).", "PBEsol single points on r²SCAN's structures, in the DFT code (8 atoms): 183 s on 16 vCPUs (Intel Xeon 6975P-C).", "RPBE search for the perfect crystal's volume, in the DFT code (2 atoms): 25 s on 8 vCPUs (Intel Xeon).", "RPBE single points on r²SCAN's structures, in the DFT code (8 atoms): 227 s on 16 vCPUs (Intel Xeon 6975P-C).", "LDA search for the perfect crystal's volume, in the DFT code (2 atoms): 25 s on 8 vCPUs (Intel Xeon).", "LDA single points on r²SCAN's structures, in the DFT code (8 atoms): 186 s on 16 vCPUs (Intel Xeon 6975P-C)."]}